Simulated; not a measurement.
{"formula": "NiSi3P3", "space_group": "P2_1", "property": "plasma frequency and Fermi velocity", "method": {"name": "r²SCAN", "program": "The DFT code and BoltzTraP2 26.3.1", "known_error": "In our tests on 28 metals, its plasma frequencies missed the measured ones by 13% in the median and were mostly too high, most of all in the magnets Fe and FeSn, at 1.7 and 2.6 times the measured."}, "notes": ["BoltzTraP2 interpolated the bands from 936 irreducible k-points. The sums over the Fermi surface are at 300 K, without spin–orbit coupling. The plasma frequency is Drude's, unscreened. All electrons are taken to have one mean free path λ, which isn't calculated. Correlations that make electrons heavier are left out."], "values": {"plasma_frequency_eV": 1.88, "rms_fermi_velocity_1e5_m_per_s": 2.53, "resistivity_times_mean_free_path_1e-16_ohm_m2": 39.5, "lowest_plasma_frequency_eV": 1.23, "highest_plasma_frequency_eV": 2.47, "resistivity_times_mean_free_path_along_best_axis_1e-16_ohm_m2": 26.4, "resistivity_times_mean_free_path_along_worst_axis_1e-16_ohm_m2": 65.2}, "structure": {"cell": {"a": 5.89, "b": 5.874, "c": 12.852, "beta": 90.16}, "sites": [["Ni", "2a", 0.0014, 0, 0.3776], ["Ni", "2a", 0.4828, 0.0605, 0.8836], ["Si", "2a", 0.0628, 0.5094, 0.9298], ["Si", "2a", 0.0915, 0.3738, 0.4533], ["Si", "2a", 0.1679, 0.4855, 0.1818], ["Si", "2a", 0.3582, 0.9632, 0.4302], ["Si", "2a", 0.3743, 0.9665, 0.7196], ["Si", "2a", 0.4711, 0.9319, 0.1737], ["P", "2a", 0.027, 0.1157, 0.6763], ["P", "2a", 0.1183, 0.1229, 0.9257], ["P", "2a", 0.1298, 0.0991, 0.2149], ["P", "2a", 0.3565, 0.5814, 0.6795], ["P", "2a", 0.4052, 0.6737, 0.9503], ["P", "2a", 0.4396, 0.5706, 0.4279]], "relaxed_in": "r²SCAN", "starting_structure": "a guess, made by putting other elements into another crystal's structure, and relaxing or resizing it with learned potentials"}, "ground_state": {"method": "r²SCAN", "program": "dft", "energy_above_hull_meV_per_atom": 76, "magnetic_order": "none"}, "notes_on_the_results": {"notes": ["The plasma frequency is 2.47 eV along b, 1.73 at 7° from a and 1.23 at 7° from the normal to the ab plane, with a root mean square of 1.88. On their own k-mesh, these sums have 0.33 states per eV and atom at the Fermi level.", "The resistivity times λ is 26.4 × 10⁻¹⁶ Ω m² along b, 43.9 at 6° from a and 65.2 at 6° from the normal to the ab plane, with a harmonic mean of 39.5.", "The remaining notes are on the crystal's structure and ground state.", "The ground state's Fermi level lies about 0.5 eV above a gap of about 1.0 eV, with 4 electrons between them for every 28 atoms."]}, "run_times": {"this_property": ["r²SCAN single point with band energies, 7 runs (28 atoms, 100 k-points): from 40 s (bands at 52 k-points) to 3.4 min (bands at 936 k-points) on 16 vCPUs (AMD EPYC), summing to 11 min.", "BoltzTraP2, band interpolation and Boltzmann transport, 4 runs (28 atoms, 8 bands): from 2 s (52 irreducible k-points) to 5 s (936 irreducible k-points) on 4 vCPUs (AMD EPYC), summing to 14 s.", "Together these used 3.1 vCPU-hours."]}}